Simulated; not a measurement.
{"material": "Pnnm RuP₂(010) on Fm-3m BaTe(100)", "family": "junctions of semiconductors and insulators", "design": {"substrate": "BaTe", "film": "RuP2", "fit": 1}, "method": "One abrupt interface between two stoichiometric slabs in vacuum, at 0 K, with the film strained to the substrate. Indices are on the axes of each space group's standard setting. Each crystal was relaxed beforehand in r²SCAN+rVV10 in VASP. The learned potential PET-MAD ranked its faces and endings, and with D3 chose the arrangement, and but for magnetic metals and some other magnets set the film's thinning and inner displacements and each slab's far face, which DFT holds as they are. r²SCAN+rVV10 in our DFT code (PAW, 480 eV, dipole correction) relaxed up to 6 Å on each side of the interface, and the same atoms of each slab alone, for up to three pairs of endings. The values are those of the pair with the highest work of separation less the cost of its two cuts, which is the potential's less what the bare slabs gain in DFT. Band edges are those of the unstrained bulk crystals in HSE06, plus any spin–orbit shift from r²SCAN in VASP, lined up by the atoms' potentials in each slab's middle, and followed to the interface along any field there.", "check_against_measurements": {"summary": "The valence offsets were compared with published measurements on 103 pairs, whatever face was measured, and the conduction offsets on 40, many of them derived from measured gaps. They were 0.91 and 0.93 eV off (root mean square). Half of the valence offsets were within 0.38 eV, but 19 missed by over 1 eV, and the worst by 3.9 eV. Sorted afterwards, those with a face that is said to be made neutral by a partly filled plane, or with a warning of a field, did no better than predicting no change, and those with a gap of over 6 eV were about 1.2 eV off. The work and the dipole are unchecked. About a fifth of the library was added after this comparison: most of its magnets, ordered alloys and semimetals, every crystal of over 24 atoms, and those with Pr, Nd or a noble gas.", "properties": {"valence offset": {"bar": "missed, with a mean error in a change of 0.92 eV, against a bar of 0.35 and 1.76 for predicting no change", "least_change_taken_as_resolved": "0.95 eV"}, "conduction offset": {"bar": "missed, with a mean error in a change of 0.70 eV, against a bar of 0.35 and 1.42 for predicting no change", "least_change_taken_as_resolved": "0.95 eV"}}}, "known_limit": "Our DFT code often warns that a k-mesh, which is shifted off Γ, lacks the crystal's symmetry. For 107 bulk crystals with that warning, the HSE06 gaps were within 0.1 eV of VASP's. Its effect on the slabs is untested.", "warnings": ["Nothing tests how far the two crystals would react in time, or whether this interface could be grown. Other faces, endings or oxygen contents can give very different values."], "substrate": {"formula": "BaTe", "space_group": "Fm-3m", "lattice_lengths_A": [7.02, 7.02, 7.02], "face": "(100)", "cells_in_the_ending": 1, "outer_planes_before_relaxing": "BaTe, BaTe at 3.5 Å", "on_the_relaxed_bare_face": "each element's outermost atom lies at a depth of 0.0 Å for Te and 0.1 Å for Ba", "hse06_gap_eV": 2.04, "r2scan_rvv10_gap_without_spin_orbit_coupling_eV": 1.92, "spin_orbit_coupling_included": true, "bare_ionisation_energy_eV": 4.57, "bare_electron_affinity_eV": 2.53}, "film": {"formula": "RuP2", "space_group": "Pnnm", "lattice_lengths_A": [5.105, 5.891, 2.889], "face": "(010)", "cells_in_the_ending": 1, "outer_planes_before_relaxing": "P, Ru at 0.7 Å, P at 1.5 Å, P at 2.9 Å", "on_the_relaxed_bare_face": "each element's outermost atom lies at a depth of 0.0 Å for P and 0.9 Å for Ru", "note": "The lattice lengths are the unstrained crystal's, and the bare levels the strained film's.", "hse06_gap_eV": 1.05, "r2scan_rvv10_gap_without_spin_orbit_coupling_eV": 0.61, "spin_orbit_coupling_included": true, "bare_ionisation_energy_eV": 6.19, "bare_electron_affinity_eV": 5.14}, "fit": "5 cells of RuP₂(010) on 3 of BaTe(100), with [100] along [011], in 73.9 Å² and 156 atoms; the film is strained by +3.1% and −2.8% in the plane and +0.6% along its normal", "values": {"valence_offset_eV": -0.15, "conduction_offset_eV": -1.15, "work_of_separation_J_per_m2": 0.76, "shortest_distance_across_A": 3.05, "interface_dipole_eV": 1.46, "alignment": "staggered (type II), with the lower conduction edge in RuP₂ and the higher valence edge in BaTe"}, "standard_errors": {}, "definitions": {"valence_offset_eV": "The film's valence edge less the substrate's.", "conduction_offset_eV": "The film's conduction edge less the substrate's.", "work_of_separation_J_per_m2": "The energy to part the interface into two relaxed slabs, with the film still strained.", "shortest_distance_across_A": "The shortest distance between an atom of the substrate and one of the film.", "interface_dipole_eV": "How far joining raises the film's levels against the substrate's, from where a common vacuum level puts them."}, "search": ["the learned potential PET-MAD, with D3's dispersion, relaxed 32 placings, and has a work of separation of 0.85 J/m² for this one", "BaTe ends, before relaxing and in one cell of its face, in BaTe, BaTe at 3.5 Å", "RuP₂ ends, before relaxing and in one cell of its face, in P, Ru at 0.7 Å, P at 1.5 Å, P at 2.9 Å"], "other_endings": [], "bonding": "shortest distance across 3.05 Å (P–Ba, the film's atom first); contacts within 1.17 times their covalent radii and 0.7 Å of both atoms' shortest: P–Ba 6.8 per nm² at 3.05–3.36 Å, Ru–Te 1.4 per nm² at 3.28 Å", "structure": {"cell_A": [[4.964, 0.0, 0.0], [0.0, 14.893, 0.0], [0.0, 0.0, 56.0]], "symbols": "Ba Te Ba Te Ba Te Ba Te Ba Te Ba Te Ba Te Ba Te Ba Te Ba Te Ba Te Ba Te Ba Te Ba Te Ba Te Ba Te Ba Te Ba Te P Ru P P Ru P P Ru P P Ru P P Ru P P Ru P P Ru P P Ru P P Ru P P Ru P P Ru P P Ru P P Ru P P Ru P P Ru P P Ru P P Ru P P Ru P P Ru P P Ru P P Ru P P Ru P P Ru P P Ru P P Ru P P Ru P P Ru P P Ru P P Ru P P Ru P P Ru P P Ru P P Ru P P Ru P P Ru P P Ru P P Ru P P Ru P P Ru P P Ru P", "substrate_atoms": 36, "positions_from_the_learned_potential_A": [[2.49, 2.49, 6.91], [0.0, 0.0, 6.84], [0.01, 0.01, 10.32], [2.49, 2.49, 10.34], [2.48, 2.48, 13.84], [0.0, 0.0, 13.84], [0.0, 0.0, 17.35], [2.48, 2.48, 17.35], [2.47, 2.47, 20.87], [4.95, 14.88, 20.72], [4.93, 14.89, 24.12], [2.44, 2.35, 24.42], [2.49, 7.45, 6.91], [0.0, 4.97, 6.84], [0.01, 4.97, 10.32], [2.49, 7.45, 10.34], [2.48, 7.45, 13.84], [0.0, 4.96, 13.84], [0.0, 4.96, 17.35], [2.48, 7.45, 17.35], [2.47, 7.44, 21.0], [4.95, 4.96, 20.81], [4.95, 4.81, 24.28], [2.41, 7.41, 24.67], [2.49, 12.41, 6.91], [0.0, 9.93, 6.84], [0.01, 9.93, 10.32], [2.49, 12.42, 10.34], [2.48, 12.41, 13.84], [0.0, 9.93, 13.84], [0.0, 9.93, 17.35], [2.48, 12.41, 17.35], [2.47, 12.4, 20.9], [4.95, 9.92, 20.83], [4.95, 10.02, 24.31], [2.43, 12.52, 24.57], [2.15, 13.31, 49.16], [0.46, 14.79, 48.37], [3.75, 13.31, 47.68], [1.25, 14.79, 46.28], [2.92, 13.31, 45.47], [4.59, 14.8, 44.76], [2.11, 13.31, 43.28], [0.43, 14.79, 42.54], [3.72, 13.31, 41.78], [1.24, 14.79, 40.32], [2.91, 13.31, 39.57], [4.59, 14.8, 38.82], [2.11, 13.31, 37.36], [0.43, 14.79, 36.61], [3.72, 13.31, 35.86], [1.24, 14.79, 34.4], [2.91, 13.31, 33.65], [4.59, 14.8, 32.9], [2.12, 13.31, 31.4], [0.45, 14.8, 30.69], [3.75, 13.31, 29.87], [1.33, 14.8, 28.51], [2.99, 13.26, 27.75], [4.67, 14.81, 27.13], [2.15, 1.4, 49.16], [0.46, 2.88, 48.37], [3.75, 1.39, 47.68], [1.25, 2.88, 46.28], [2.92, 1.39, 45.47], [4.59, 2.88, 44.76], [2.11, 1.39, 43.28], [0.43, 2.88, 42.54], [3.72, 1.39, 41.78], [1.24, 2.88, 40.32], [2.91, 1.39, 39.57], [4.59, 2.88, 38.82], [2.11, 1.39, 37.36], [0.43, 2.88, 36.61], [3.72, 1.39, 35.86], [1.24, 2.88, 34.4], [2.91, 1.39, 33.65], [4.59, 2.88, 32.9], [2.12, 1.39, 31.41], [0.44, 2.88, 30.7], [3.74, 1.39, 29.88], [1.28, 2.9, 28.52], [2.98, 1.43, 27.77], [4.68, 2.96, 27.03], [2.15, 4.38, 49.16], [0.46, 5.86, 48.37], [3.75, 4.37, 47.68], [1.25, 5.86, 46.28], [2.92, 4.37, 45.47], [4.59, 5.86, 44.76], [2.11, 4.37, 43.28], [0.43, 5.86, 42.54], [3.72, 4.37, 41.78], [1.24, 5.86, 40.32], [2.91, 4.37, 39.57], [4.59, 5.86, 38.82], [2.11, 4.37, 37.36], [0.43, 5.86, 36.61], [3.72, 4.37, 35.86], [1.24, 5.86, 34.4], [2.91, 4.37, 33.65], [4.59, 5.86, 32.9], [2.1, 4.37, 31.43], [0.44, 5.87, 30.71], [3.74, 4.38, 29.94], [1.3, 5.86, 28.54], [2.96, 4.37, 27.85], [4.67, 5.86, 27.11], [2.15, 7.35, 49.16], [0.46, 8.83, 48.37], [3.75, 7.35, 47.68], [1.25, 8.84, 46.28], [2.92, 7.35, 45.47], [4.59, 8.84, 44.76], [2.11, 7.35, 43.28], [0.43, 8.84, 42.54], [3.72, 7.35, 41.78], [1.24, 8.84, 40.32], [2.91, 7.35, 39.57], [4.59, 8.84, 38.82], [2.11, 7.35, 37.36], [0.43, 8.84, 36.61], [3.72, 7.35, 35.86], [1.24, 8.84, 34.4], [2.91, 7.35, 33.65], [4.59, 8.84, 32.9], [2.12, 7.35, 31.42], [0.44, 8.84, 30.71], [3.74, 7.35, 29.9], [1.3, 8.84, 28.54], [2.98, 7.35, 27.78], [4.67, 8.85, 27.1], [2.15, 10.33, 49.16], [0.46, 11.81, 48.37], [3.75, 10.33, 47.68], [1.25, 11.82, 46.28], [2.92, 10.33, 45.47], [4.59, 11.82, 44.76], [2.11, 10.33, 43.28], [0.43, 11.82, 42.54], [3.72, 10.33, 41.78], [1.24, 11.82, 40.32], [2.91, 10.33, 39.57], [4.59, 11.82, 38.82], [2.11, 10.33, 37.36], [0.43, 11.82, 36.61], [3.72, 10.33, 35.86], [1.24, 11.82, 34.4], [2.91, 10.33, 33.65], [4.59, 11.82, 32.9], [2.1, 10.33, 31.44], [0.44, 11.82, 30.7], [3.74, 10.33, 29.94], [1.29, 11.8, 28.52], [2.96, 10.32, 27.86], [4.68, 11.74, 27.04]], "relaxed_positions_A": [[2.49, 2.49, 6.91], [0.0, 0.0, 6.84], [0.01, 0.01, 10.32], [2.49, 2.49, 10.34], [2.48, 2.48, 13.84], [0.0, 0.0, 13.84], [0.0, 0.0, 17.35], [2.48, 2.48, 17.35], [2.49, 2.48, 20.84], [4.97, 14.88, 20.72], [4.97, 14.89, 24.1], [2.47, 2.37, 24.43], [2.49, 7.45, 6.91], [0.0, 4.97, 6.84], [0.01, 4.97, 10.32], [2.49, 7.45, 10.34], [2.48, 7.45, 13.84], [0.0, 4.96, 13.84], [0.0, 4.96, 17.35], [2.48, 7.45, 17.35], [2.49, 7.44, 20.95], [4.97, 4.96, 20.82], [4.98, 4.81, 24.27], [2.43, 7.41, 24.64], [2.49, 12.41, 6.91], [0.0, 9.93, 6.84], [0.01, 9.93, 10.32], [2.49, 12.42, 10.34], [2.48, 12.41, 13.84], [0.0, 9.93, 13.84], [0.0, 9.93, 17.35], [2.48, 12.41, 17.35], [2.49, 12.4, 20.86], [4.97, 9.92, 20.83], [4.99, 10.02, 24.28], [2.46, 12.5, 24.49], [2.16, 13.32, 49.23], [0.46, 14.8, 48.44], [3.76, 13.31, 47.75], [1.26, 14.8, 46.35], [2.92, 13.31, 45.54], [4.59, 14.8, 44.83], [2.11, 13.31, 43.35], [0.44, 14.8, 42.6], [3.73, 13.31, 41.85], [1.24, 14.8, 40.39], [2.92, 13.31, 39.64], [4.59, 14.8, 38.89], [2.11, 13.31, 37.43], [0.44, 14.8, 36.68], [3.73, 13.31, 35.93], [1.24, 14.8, 34.47], [2.92, 13.31, 33.72], [4.59, 14.8, 32.97], [2.11, 13.31, 31.5], [0.44, 14.8, 30.76], [3.73, 13.31, 29.97], [1.3, 14.8, 28.57], [2.99, 13.29, 27.86], [4.66, 14.8, 27.13], [2.16, 1.4, 49.23], [0.46, 2.88, 48.44], [3.76, 1.4, 47.75], [1.26, 2.89, 46.35], [2.92, 1.4, 45.54], [4.59, 2.89, 44.83], [2.11, 1.4, 43.35], [0.44, 2.89, 42.6], [3.73, 1.4, 41.85], [1.24, 2.89, 40.39], [2.92, 1.4, 39.64], [4.59, 2.89, 38.89], [2.11, 1.4, 37.43], [0.44, 2.89, 36.68], [3.73, 1.4, 35.93], [1.24, 2.89, 34.47], [2.92, 1.4, 33.72], [4.59, 2.89, 32.97], [2.11, 1.4, 31.5], [0.44, 2.88, 30.76], [3.73, 1.4, 29.98], [1.26, 2.9, 28.57], [2.99, 1.42, 27.87], [4.67, 2.94, 27.04], [2.16, 4.38, 49.23], [0.46, 5.86, 48.44], [3.76, 4.38, 47.75], [1.26, 5.86, 46.35], [2.92, 4.38, 45.54], [4.59, 5.87, 44.83], [2.11, 4.38, 43.35], [0.44, 5.86, 42.6], [3.73, 4.38, 41.85], [1.24, 5.86, 40.39], [2.92, 4.37, 39.64], [4.59, 5.87, 38.89], [2.11, 4.38, 37.43], [0.44, 5.86, 36.68], [3.73, 4.38, 35.93], [1.24, 5.86, 34.47], [2.92, 4.37, 33.72], [4.59, 5.87, 32.97], [2.1, 4.38, 31.51], [0.44, 5.87, 30.77], [3.73, 4.38, 30.01], [1.28, 5.87, 28.59], [2.97, 4.38, 27.93], [4.65, 5.88, 27.11], [2.16, 7.36, 49.23], [0.46, 8.84, 48.44], [3.76, 7.36, 47.75], [1.26, 8.84, 46.35], [2.92, 7.36, 45.54], [4.59, 8.85, 44.83], [2.11, 7.35, 43.35], [0.44, 8.84, 42.6], [3.73, 7.36, 41.85], [1.24, 8.84, 40.39], [2.92, 7.35, 39.64], [4.59, 8.85, 38.89], [2.11, 7.35, 37.43], [0.44, 8.84, 36.68], [3.73, 7.36, 35.93], [1.24, 8.84, 34.47], [2.92, 7.35, 33.72], [4.59, 8.85, 32.97], [2.11, 7.35, 31.51], [0.44, 8.84, 30.77], [3.73, 7.35, 29.99], [1.27, 8.84, 28.59], [2.98, 7.36, 27.87], [4.65, 8.84, 27.1], [2.16, 10.34, 49.23], [0.46, 11.82, 48.44], [3.76, 10.33, 47.75], [1.26, 11.82, 46.35], [2.92, 10.33, 45.54], [4.59, 11.82, 44.83], [2.11, 10.33, 43.35], [0.44, 11.82, 42.6], [3.73, 10.33, 41.85], [1.24, 11.82, 40.39], [2.92, 10.33, 39.64], [4.59, 11.83, 38.89], [2.11, 10.33, 37.43], [0.44, 11.82, 36.68], [3.73, 10.33, 35.93], [1.24, 11.82, 34.47], [2.92, 10.33, 33.72], [4.59, 11.83, 32.97], [2.1, 10.33, 31.52], [0.44, 11.83, 30.76], [3.73, 10.33, 30.01], [1.27, 11.81, 28.57], [2.97, 10.33, 27.93], [4.66, 11.77, 27.05]], "largest_force_eV_per_A": 0.076}, "run_times": ["structure search with the learned potential PET-MAD and D3 (156 atoms): 225 s on 16 vCPUs (AMD EPYC).", "r²SCAN+rVV10 potentials and edges of a bulk crystal in our DFT code, 2 runs (2 to 6 atoms): 6 to 9 s each on 16 vCPUs (AMD EPYC).", "HSE06 band edges of a bulk crystal in our DFT code, 2 runs (2 to 6 atoms): 5 to 9 s each on 16 vCPUs (AMD EPYC).", "r²SCAN+rVV10 relaxation of a slab in our DFT code, 3 runs (36 to 156 atoms): 21 to 723 s each on 16 vCPUs (AMD EPYC, Intel Xeon).", "r²SCAN+rVV10 single point of a slab in our DFT code, 3 runs (36 to 156 atoms): 13 to 139 s each on 16 vCPUs (AMD EPYC, Intel Xeon)."]}